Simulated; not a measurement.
{"reaction": "TaI5 + HBr → TaBrI4 + HI", "what": "Protolysis in the gas: the Br of HBr takes the place of I on Ta, and that leaves with its H.", "about": "One reaction of two uncharged molecules in the gas. The first is a precursor for atomic layer or chemical vapour deposition, a fragment of one or the product of its earlier exchanges, and the other a co-reactant, etchant, by-product or radical that it may meet. Such reactions run where doses overlap, and are only analogues of those on a surface. The reaction was listed by rule, so the same pair may react faster in another way, and its molecules may never have been made. Each is taken as a monomer, though some, such as BH3 and many of Al's, dimerise. Formulas show which atoms are joined, and no multiple bonds.", "method": {"program": "PySCF 2.15.1, in Gaussian basis sets with density fitting. Elements beyond Kr have scalar-relativistic core potentials, and lighter ones no relativity.", "search": "The learned potential OrbMol-v2 searched each molecule's shapes, conformers and spins. It sought the path from random guesses with the bonds half made, and by drawing the free molecules together, and followed each saddle down on both sides. Isomers of one complex are taken to interconvert freely.", "structures": "The lowest few forms of each molecule and the lowest path's saddles were relaxed in ωB97X-D3(BJ), in def2-TZVP with def2-SVP on C and H. So were that path's intermediates, and the reactants' complex and the deepest one where the potential binds them by over 34 kJ/mol, in one whole spin. That functional also gave the harmonic vibrations (by finite differences), the dipoles, the Mayer bond orders and the Hirshfeld charges, whose free atoms are spherical, spin-restricted Hartree–Fock ones.", "energies": "Single points on those structures in def2-TZVPD, with no counterpoise correction. ωB97M-V is the main method, and each molecule has the spin that is lowest in it. Open shells are unrestricted, and so is a singlet saddle, pair's complex or molecule with a partly filled d shell, where ωB97X-D3(BJ) finds that lower. Those states were tested for stability only in that functional, from which the others start. The d⁰ molecules of Cr, Ru and Os were tested too, unless a doubt says otherwise, but are taken as open shells only where all four functionals prefer that by 8 kJ/mol or more, since exact exchange favours it. Other singlet molecules are restricted and untested. r²SCAN has no exact exchange, and usually puts barriers too low. Spin–orbit coupling is left out, but for the levels of free O, OH and halogen atoms, which are from separate first-order PBE0 runs in our DFT code.", "CCSD(T)": "On restricted Hartree–Fock orbitals with a frozen core, in def2-TZVPP, plus MP2's change on going to def2-QZVPP. It isn't extrapolated to a complete basis. Transition metals' outer s and p shells, and the d shells of Ga to Br and In to I, are correlated in these valence bases with no counterpoise correction, which overbinds their saddles and complexes (by up to 26 kJ/mol, or 39%, in a few tests in MP2).", "thermal_terms": "Ideal gases at 1 bar, of rigid rotors with unscaled harmonic vibrations, each in one conformer. The entropy of modes under about 100 cm⁻¹ is damped by Grimme's formula. All the methods share these terms.", "rates": "Transition-state theory from the free reactants over each saddle, with Eckart's tunnelling. That is in series with their meeting, as hard spheres 5 Å across, and with the products' parting, by detailed balance with such a meeting (or for a single product, with its falling apart at kT/h). They're forward rates, in the limit of high pressure, with any complex in a steady state. An error of 10 kJ/mol changes one eightfold at 300 °C. The shared entropies' error can be tenfold too, and isn't in the spread."}, "known_errors": ["Against measurements on small molecules, ωB97M-V missed three of our five marks. Its reaction enthalpies are off by 7 kJ/mol on average (8%) in 27 cases with no transition metal, which passed, and by 20 (24%) in 14 with one, which missed. Its 16 rates of abstraction are off threefold on average, which passed. Its 12 other rates are off twentyfold, and their changes between like cases by 106%, which missed. The worst are its only two of transition metals: Ti(NMe2)4 with NH3 is ten million times too slow, for no known reason, and Fe(CO)4 with H2, which changes spin, 20,000 times too fast. Its 20 activation energies are off by 7 kJ/mol (42%), which missed. In that order CCSD(T), which lacks that Ti case, is off by 6%, 16%, elevenfold, eightfold and 21%. Four more cases have no calculated rate. Nearly all the rates are of silanes and germanes, and none is of Mo, W, Ru, Rh or Ir, nor of an exchange between centres, a silylation, an addition to an oxo or a transfer of O.", "In 47 random cases with a rate, most of them small, a separate search from other random starts gave one over ten times higher in 1 (2%), by 300,000 times, and over ten times lower in 2.", "DFT refines only the potential's lowest saddle for a stage, unless that fails. "], "molecules": {"TaI5": {"spin": "singlet", "reacting_bonds": ["Ta–I 2.61 Å, order 1.26"], "charges_e": ["Ta +0.34"], "dipole_D": 0.01, "symmetry_number": 6}, "HBr": {"spin": "singlet", "reacting_bonds": ["H–Br 1.42 Å, order 0.99"], "dipole_D": 0.95, "symmetry_number": 1}, "TaBrI4": {"spin": "singlet", "reacting_bonds": ["Ta–Br 2.46 Å, order 1.15"], "charges_e": ["Ta +0.36"], "dipole_D": 0.27, "symmetry_number": 3}, "HI": {"spin": "singlet", "reacting_bonds": ["H–I 1.61 Å, order 0.99"], "dipole_D": 0.51, "symmetry_number": 1}}, "reaction_enthalpy_at_298_K_kJ_mol": {"ωB97M-V": -16.6, "PW6B95-D3(BJ)": -10.6, "PBE0-D3(BJ)": -11.0, "r²SCAN-D4": -16.0, "CCSD(T)": -9.8, "range": "6.8 kJ/mol, 53% of their mean size", "signs": "agree"}, "of_which_zero_point_kJ_mol": -1.3, "reaction_entropy_at_298_K_J_mol_K": 7.6, "ωB97M-V_reaction_free_energy_at_1_bar_kJ_mol": {"100 °C": -19.6, "200 °C": -20.5, "300 °C": -21.5, "400 °C": -22.5}, "paths": [{"whole_spin": "singlet", "tries": 192, "path": "The lowest found. A lower one may exist.", "stages": [{"saddle_between": "the reactants' complex and the products' complex, by descents in DFT", "imaginary_mode_cm-1": "529i", "enthalpy_over_the_free_reactants_at_298_K_kJ_mol": {"ωB97M-V": 14.8, "PW6B95-D3(BJ)": 2.1, "PBE0-D3(BJ)": -1.2, "r²SCAN-D4": 2.5, "CCSD(T)": 6.0, "range": "16.0 kJ/mol, of values near zero", "signs": "too near zero to tell"}, "of_which_zero_point_kJ_mol": -4.9, "entropy_at_298_K_J_mol_K": -146.5, "parting": ["Ta–I 2.91 Å, order 0.66", "H–Br 1.74 Å, order 0.39"], "forming": ["Ta–Br 2.71 Å, order 0.65", "H–I 1.84 Å, order 0.51"], "charge_on_the_first_reactants_atoms_e": 0.02, "structure_Å": "Ta 0.00 0.00 0.00; I -2.33 -0.81 -0.95; I 1.94 1.16 1.37; I -1.40 2.52 0.43; I 0.85 0.86 -2.29; I 1.01 -2.38 0.16; Br -1.18 -0.29 2.42; H -1.57 1.28 1.79"}]}], "rates": {"°C": [100, 200, 300, 400], "log10_rate_constant_cm3_per_molecule_and_s": {"ωB97M-V": [-16.1, -15.5, -15.1, -14.8], "PW6B95-D3(BJ)": [-14.3, -14.1, -13.9, -13.8], "PBE0-D3(BJ)": [-13.9, -13.8, -13.7, -13.6], "r²SCAN-D4": [-14.4, -14.2, -14.0, -13.8], "CCSD(T)": [-14.9, -14.5, -14.3, -14.1], "range": [2.2, 1.7, 1.4, 1.2]}, "ωB97M-V_log10_chance_per_collision": [-6.5, -6.0, -5.6, -5.3], "ωB97M-V_limited_at_300_°C_by": "a saddle", "ωB97M-V_tunnelling_factor_at_the_highest_saddle": [1.2, 1.1, 1.1, 1.1]}, "run_times": ["search over shapes, conformers and spins, with the learned potential OrbMol-v2, 4 runs (2 to 6 atoms): 7 to 20 s each on 4 vCPUs (AMD EPYC, Intel Xeon).", "ωB97X-D3(BJ) relaxations and vibrations, and single points in four functionals, in PySCF, 2 runs (6 atoms): 1,069 to 2,073 s each on 8 vCPUs (AMD EPYC, Intel Xeon).", "ωB97X-D3(BJ) relaxations and vibrations, and single points in four functionals, in PySCF, 2 runs (2 atoms): 10 to 11 s each on 4 vCPUs (AMD EPYC).", "search for a reaction's path, with the learned potential OrbMol-v2, 2 runs (8 atoms): 112 to 159 s each on 16 vCPUs (AMD EPYC, Intel Xeon).", "ωB97X-D3(BJ) saddle search and vibrations, and single points in four functionals, in PySCF (8 atoms): 6,746 s on 16 vCPUs (Intel Xeon).", "CCSD(T) in a triple-zeta basis, and MP2 in that and a quadruple-zeta one, in PySCF, 3 runs (6 to 8 atoms): 3,998 to 15,560 s each on 32 vCPUs (AMD EPYC).", "CCSD(T) in a triple-zeta basis, and MP2 in that and a quadruple-zeta one, in PySCF, 2 runs (2 atoms): 5 to 6 s each on 4 vCPUs (AMD EPYC)."]}